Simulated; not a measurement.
{"series": "The size of an interstitial Li in crystals with a gap, at the charge +1", "what_changes": "the host", "about": "These values are gathered from the members' own records, and the series may have further members that aren't given here. A pair of members is compared in the methods that have both. The methods disagree on it if two put it in opposite orders, each by more than any stated margin, and it's otherwise too close to tell if one is within that margin. Signs are counted likewise. A percentage is null where the mean size is within the margin. Agreement between methods doesn't show that they're right.", "quantities": [{"quantity": "the relaxation volume with the Fermi level tied to the conduction band's edge, in Å³", "methods_and_checks": ["Plane-wave PAW DFT, from supercells' stresses, with each method on its own lattice. Against measurements, and as a share of their mean size, HSE06 missed the volumes of 12 dopants in Si, Ge, GaAs and diamond by 20% on average, the pressure shifts of 16 levels in Si, Ge, GaAs and InP by 19%, and the traceless dipoles of 6 defects in Si and diamond by 26%, with every clear sign right. Most of those levels' shifts are largely the band's own. No other host was checked, and so no oxide or nitride."], "members": [{"member": "germanium", "note": "This volume may depend on the supercell."}, {"member": "monoclinic HfO2", "HSE06": 2.6, "DD-r²SCAN": 3.4, "r²SCAN": 3.3}, {"member": "silicon", "HSE06": 3.3, "DD-r²SCAN": 3.6, "r²SCAN": 3.6}, {"member": "wurtzite GaN", "HSE06": 11.1, "DD-r²SCAN": 10.9, "r²SCAN": 11.0}, {"member": "wurtzite ZnO", "HSE06": 8.7, "DD-r²SCAN": 8.2, "r²SCAN": 8.0}, {"member": "zinc-blende GaAs", "HSE06": 27.9, "DD-r²SCAN": 27.5, "r²SCAN": 27.3}, {"member": "α-quartz", "note": "This volume may depend on the supercell."}, {"member": "β-Ga2O3", "HSE06": 13.0, "DD-r²SCAN": 12.8, "r²SCAN": 13.1}]}]}